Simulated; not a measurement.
{"formula": "Ag3AsO4", "space_group": "C2/c", "property": "Bader charges", "method": {"name": "r²SCAN, with Bader's analysis of the density", "program": "our DFT code", "known_error": "In our tests on over 100 crystals, our DFT code's and VASP's mean charges of an element differed by 0.01 e in the median, and by about 0.3 e at most, in perchlorates, where our DFT code's match a calculation with all the electrons."}, "notes": ["A Bader charge is not an oxidation state: in a salt it's usually smaller, and in an alloy it also counts how the atoms share the space.", "Our own script averages the atoms' charges, and gives any maximum of the density on a bond between two like atoms of a non-metal or metalloid to those atoms.", "The remaining notes are on the crystal's structure and ground state.", "r²SCAN puts Cu's and Ag's filled d levels too high, so such a compound's gap is typically 0.8 to 1.5 eV too narrow, and can close."], "values": {"mean_charges_e": {"Ag": 0.64, "As": 2.76, "O": -1.17}, "mean_basin_volumes_Å3": {"Ag": 18.7, "As": 7.7, "O": 13.4}}, "structure": {"cell": {"a": 10.14, "b": 4.985, "c": 10.296, "beta": 115.47}, "sites": [["Ag", "4a", 0, 0, 0], ["Ag", "8f", 0.2348, 0.4473, 0.0924], ["As", "4e", 0, 0.5202, 0.25], ["O", "8f", 0.0897, 0.3252, 0.3973], ["O", "8f", 0.1214, 0.2841, 0.7195]], "relaxed_in": "r²SCAN", "starting_structure": "a guess, made by putting other elements into another crystal's structure, and relaxing or resizing it with learned potentials"}, "ground_state": {"method": "r²SCAN", "program": "our DFT code", "energy_above_hull_meV_per_atom": 0, "magnetic_order": "none"}, "run_times": {"this_property": ["Our DFT code, r²SCAN single point with Bader charges (16 atoms, 192 k-points): 8 s on 16 vCPUs (AMD EPYC)."]}}